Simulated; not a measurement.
{"material": "P6₃/mmc C(0001) on R-3c AlF₃(0001)", "family": "metals on semiconductors and insulators", "design": {"substrate": "AlF3", "film": "C P6_3/mmc", "fit": 1}, "method": "One abrupt interface between two stoichiometric slabs in vacuum, at 0 K, with the film strained to the substrate. Indices are on the axes of each space group's standard setting. Each crystal was relaxed beforehand in r²SCAN+rVV10 in VASP. The learned potential PET-MAD ranked its faces and endings, and with D3 chose the arrangement, and but for magnetic metals and some other magnets set the film's thinning and inner displacements and each slab's far face, which DFT holds as they are. r²SCAN+rVV10 in our DFT code (PAW, 480 eV, dipole correction) relaxed up to 6 Å on each side of the interface, and the same atoms of each slab alone, for up to three pairs of endings. The values are those of the pair with the highest work of separation less the cost of its two cuts, which is the potential's less what the bare slabs gain in DFT. Band edges are those of the unstrained bulk crystals in HSE06, plus any spin–orbit shift from r²SCAN in VASP, lined up by the atoms' potentials in each slab's middle, and followed to the interface along any field there.", "check_against_measurements": {"summary": "The barriers were compared with published measurements on 249 pairs, whatever face was measured and with a pair's two barriers related by its measured gap, and were 0.45 eV off for electrons and 0.53 for holes (root mean square), with the largest misses on wide gaps. Their differences between two substrates under one metal beat predicting none, though for electrons only narrowly without the gaps of over 5 eV, but those between two metals on one substrate didn't: they were 0.44 eV off against 0.38, though 70% of those measured at 0.2 eV or more had the right sign. The works were compared with those of 62 pairs, mostly from liquid drops on ceramics or glass and then raised by 28% (the median by which the solid metals' calculated surface energies exceed their liquids' measured surface tensions), and were 0.76 J/m² too high on average, most of all on nitrides, SiC and diamond, and their differences were worse than predicting none (1.04 against 0.54 J/m²). The dipole is unchecked. Where two metals' barriers were calculated to differ by 0.65 eV or more, the measured difference was typically a third of that, so a ranking of metals is the calculation's, and may not hold in real contacts. The 25 electron barriers that were calculated at 0.6 eV or less, with 1.5 eV or more for holes, were 0.5 eV too low on average. About a fifth of the library was added after this comparison: most of its magnets, ordered alloys and semimetals, every crystal of over 24 atoms, and those with Pr, Nd or a noble gas. Eleven electron barriers with those metals, seven of them Cr's, were then 0.77 eV off, or 0.43 without Cr on BN, which was 2.2 eV too low. Three more were stopped unfinished.", "properties": {"electron barrier": {"bar": "missed, with an error in a change of substrate of 0.63 eV, against a bar of 0.40 and 1.31 for predicting no change", "least_change_taken_as_resolved": "0.65 eV"}, "hole barrier": {"bar": "missed, with an error in a change of substrate of 0.80 eV, against a bar of 0.40 and 1.71 for predicting no change", "least_change_taken_as_resolved": "0.8 eV"}}, "failed": {"a barrier's change between two metals on one substrate": "an error of 0.44 eV, against a bar of 0.40 and 0.38 for predicting no change", "work of separation": "an error in a change of 1.04 J/m², against a bar of 0.45 and 0.54 for predicting no change"}}, "known_limit": "Against measurements of liquid metals on crystals with a gap, this method's works of separation did worse than predicting no change. They are those of ideal, clean faces, and can be many times the measured ones, above all on diamond, SiC and nitrides. Our DFT code often warns that a k-mesh, which is shifted off Γ, lacks the crystal's symmetry. For 107 bulk crystals with that warning, the HSE06 gaps were within 0.1 eV of VASP's. Its effect on the slabs is untested.", "warnings": ["Nothing tests how far the two crystals would react in time, or whether this interface could be grown. Other faces, endings or oxygen contents can give very different values."], "caution": "Some of these results are doubtful; see the notes after them.", "substrate": {"formula": "AlF3", "space_group": "R-3c", "lattice_lengths_A": [4.795, 4.795, 12.48], "face": "(0001)", "cells_in_the_ending": 2, "outer_planes_before_relaxing": "F₃, Al₂ at 1.0 Å, F₆ at 2.1 Å", "on_the_relaxed_bare_face": "each element's outermost atom lies at a depth of 0.0 Å for F and 1.4 Å for Al", "hse06_gap_eV": 10.75, "r2scan_rvv10_gap_without_spin_orbit_coupling_eV": 9.22, "spin_orbit_coupling_included": false, "bare_ionisation_energy_eV": 14.45, "bare_electron_affinity_eV": 3.7}, "film": {"formula": "C", "space_group": "P6_3/mmc", "lattice_lengths_A": [2.456, 2.456, 6.64], "face": "(0001)", "cells_in_the_ending": 1, "outer_planes_before_relaxing": "C₂, C₂ at 3.3 Å", "note": "The lattice lengths are the unstrained crystal's, and the bare levels the strained film's.", "bare_work_function_eV": 4.06}, "fit": "8 cells of C(0001) on 2 of AlF₃(0001), with [11-20] along [11-20], in 39.8 Å² and 136 atoms; the film is strained by −2.4% and −2.4% in the plane and −0.2% along its normal", "values": {"electron_barrier_eV": 0.53, "hole_barrier_eV": 10.22, "work_of_separation_J_per_m2": 0.17, "shortest_distance_across_A": 3.02, "interface_dipole_eV": -0.17}, "standard_errors": {"work_of_separation_J_per_m2": 0.04, "electron_barrier_eV": 0.48, "hole_barrier_eV": 0.48, "interface_dipole_eV": 0.25}, "definitions": {"electron_barrier_eV": "The substrate's conduction edge less the Fermi level.", "hole_barrier_eV": "The Fermi level less the substrate's valence edge.", "work_of_separation_J_per_m2": "The energy to part the interface into two relaxed slabs, with the film still strained.", "shortest_distance_across_A": "The shortest distance between an atom of the substrate and one of the film.", "interface_dipole_eV": "How far joining raises the film's levels against the substrate's, from where a common vacuum level puts them.", "standard_errors": "Rough allowances for tied endings, a field in a slab, charge in r²SCAN's bands or a semimetal's gap on the k-mesh. They aren't statistical, and leave out the method's own error."}, "search": ["the learned potential PET-MAD, with D3's dispersion, relaxed 32 placings of 2 pairs of endings, and has a work of separation of 0.36 J/m² for this one", "AlF₃(0001) is made neutral by a partly filled outer plane, and ends, before relaxing and in 2 cells of its face, in F₃, Al₂ at 1.0 Å, F₆ at 2.1 Å", "C ends, before relaxing and in one cell of its face, in C₂, C₂ at 3.3 Å"], "other_endings": ["in the same DFT with AlF₃ ending in F, Al at 1.0 Å, F₅ at 2.1 Å, which ranks 0.02 J/m² behind: electron barrier 1.37 eV, hole barrier 9.37 eV, dipole +0.07 eV and work of separation 0.10 J/m², with a bare ionisation energy of 13.36 eV for AlF₃ and C–F nearest across (its joined cell's furthest atom, of F, moved 1.48 Å; less sure, for a rearranged joined cell and a rearranged bare slab)", "another pair of endings ties with the first, in this ranking or in the potential's alone, so its values could have come first"], "bonding": "shortest distance across 3.02 Å (C–F, the film's atom first); contacts within 1.17 times their covalent radii and 0.7 Å of both atoms' shortest: none", "structure": {"cell_A": [[-2.398, 4.153, 0.0], [-7.193, -4.153, 0.0], [0.0, 0.0, 46.08]], "symbols": "F F F Al Al F F F F F F Al Al F F F F F F Al Al F F F F F F Al Al F F F F F F Al Al F F F F F F Al Al F F F F F F Al Al F F F F F F Al Al F F F F F F Al Al F F F C C C C C C C C C C C C C C C C C C C C C C C C C C C C C C C C C C C C C C C C C C C C C C C C C C C C C C C C C C C C C C C C", "substrate_atoms": 72, "positions_from_the_learned_potential_A": [[-7.16, 1.4, 6.62], [-3.46, 0.08, 7.22], [-2.07, 2.29, 6.83], [-4.78, -2.74, 8.23], [-2.57, 1.25, 8.01], [-3.91, 1.68, 9.12], [-1.84, 0.03, 9.15], [-3.86, -1.64, 9.18], [-6.3, -2.5, 9.03], [-6.73, -0.06, 9.02], [-1.51, 2.45, 9.21], [-2.36, -1.34, 10.18], [-7.27, -1.41, 10.16], [-3.35, -0.26, 11.22], [-5.3, 1.4, 11.2], [-3.33, 3.03, 11.24], [-8.13, -0.23, 11.21], [-7.67, -2.78, 11.24], [-5.78, -1.11, 11.17], [-4.81, 0.0, 12.25], [-9.58, -0.0, 12.27], [-1.44, 0.27, 13.3], [-1.91, 2.77, 13.3], [-3.84, 1.11, 13.3], [-6.24, 0.27, 13.3], [-4.31, -1.38, 13.3], [-6.24, -3.04, 13.3], [-2.4, 1.38, 14.34], [-7.19, 1.38, 14.34], [-3.35, 2.5, 15.38], [-2.88, -0.0, 15.38], [-0.96, 1.66, 15.38], [-5.75, -1.66, 15.38], [-7.68, -0.0, 15.38], [-5.75, 1.66, 15.38], [-4.8, 2.77, 16.42], [-7.19, -1.38, 16.42], [-8.63, -1.11, 17.46], [-6.71, -2.77, 17.46], [-1.44, -0.27, 17.46], [-3.84, -1.11, 17.46], [-4.31, 1.38, 17.46], [-6.24, -0.27, 17.46], [-2.4, 4.15, 18.5], [-4.8, -0.0, 18.5], [-0.96, 1.11, 19.54], [-2.88, 2.77, 19.54], [-8.15, 0.27, 19.54], [-5.75, 1.11, 19.54], [-5.28, -1.38, 19.54], [-3.35, 0.27, 19.54], [-2.39, 1.38, 20.57], [-4.8, -2.77, 20.54], [-6.25, -2.56, 21.63], [-6.68, 0.01, 21.59], [-8.62, -1.65, 21.68], [-3.84, 1.64, 21.65], [-1.92, 0.0, 21.67], [-3.87, -1.64, 21.6], [-7.1, -1.36, 22.62], [-4.85, 2.73, 22.64], [-8.04, -0.22, 23.76], [-7.69, -2.67, 23.81], [-5.66, -1.11, 23.61], [-3.3, -0.34, 23.79], [-5.39, 1.36, 23.69], [-3.35, 2.99, 23.7], [-9.58, -0.01, 24.5], [-4.72, 0.11, 24.79], [-5.55, -0.7, 26.0], [-9.56, -0.02, 26.12], [-3.8, 1.19, 25.69], [-7.36, -1.74, 39.46], [-1.37, 1.72, 39.46], [-7.39, -1.76, 35.93], [-8.58, -1.06, 35.93], [-7.4, -1.78, 32.46], [-1.4, 1.68, 32.46], [-7.42, -1.83, 29.02], [-8.62, -1.14, 29.01], [-1.37, 0.34, 39.46], [-2.57, -0.36, 39.46], [-1.39, 0.32, 35.93], [-2.59, 1.01, 35.93], [-1.4, 0.3, 32.46], [-2.6, -0.39, 32.46], [-1.42, 0.25, 28.99], [-2.62, 0.94, 28.98], [-8.56, 0.34, 39.46], [-2.57, 3.8, 39.46], [-8.58, 0.32, 35.93], [-7.39, -3.14, 35.93], [-8.6, 0.3, 32.46], [-2.6, 3.76, 32.46], [-8.62, 0.25, 29.02], [-7.42, -3.21, 29.02], [-2.57, 2.41, 39.46], [-3.77, 1.72, 39.46], [-2.59, 2.4, 35.93], [-3.79, 3.09, 35.93], [-2.6, 2.38, 32.45], [-3.8, 1.68, 32.45], [-2.62, 2.32, 28.99], [-3.82, 3.01, 28.97], [-3.77, 0.34, 39.46], [-4.96, -0.36, 39.46], [-3.79, 0.32, 35.93], [-4.99, 1.01, 35.93], [-3.8, 0.3, 32.45], [-5.0, -0.39, 32.46], [-3.82, 0.25, 28.96], [-5.02, 0.94, 28.96], [-4.96, -1.74, 39.46], [-6.16, -2.43, 39.46], [-4.99, -1.76, 35.93], [-6.19, -1.06, 35.93], [-5.0, -1.78, 32.46], [-6.2, -2.47, 32.46], [-5.02, -1.83, 28.99], [-6.22, -1.14, 29.01], [-4.96, 2.41, 39.46], [-6.16, 1.72, 39.46], [-4.99, 2.4, 35.93], [-3.79, -1.06, 35.93], [-5.0, 2.38, 32.45], [-6.2, 1.68, 32.45], [-5.02, 2.32, 28.96], [-3.82, -1.14, 28.96], [-6.16, 0.34, 39.46], [-7.36, -0.36, 39.46], [-6.19, 0.32, 35.93], [-7.39, 1.01, 35.93], [-6.2, 0.3, 32.46], [-7.4, -0.39, 32.46], [-6.22, 0.25, 28.98], [-7.42, 0.94, 29.01]], "relaxed_positions_A": [[-7.16, 1.4, 6.62], [-3.46, 0.08, 7.22], [-2.07, 2.29, 6.83], [-4.78, -2.74, 8.23], [-2.57, 1.25, 8.01], [-3.91, 1.68, 9.12], [-1.84, 0.03, 9.15], [-3.86, -1.64, 9.18], [-6.3, -2.5, 9.03], [-6.73, -0.06, 9.02], [-1.51, 2.45, 9.21], [-2.36, -1.34, 10.18], [-7.27, -1.41, 10.16], [-3.35, -0.26, 11.22], [-5.3, 1.4, 11.2], [-3.33, 3.03, 11.24], [-8.13, -0.23, 11.21], [-7.67, -2.78, 11.24], [-5.78, -1.11, 11.17], [-4.81, 0.0, 12.25], [-9.58, -0.0, 12.27], [-1.44, 0.27, 13.3], [-1.91, 2.77, 13.3], [-3.84, 1.11, 13.3], [-6.24, 0.27, 13.3], [-4.31, -1.38, 13.3], [-6.24, -3.04, 13.3], [-2.4, 1.38, 14.34], [-7.19, 1.38, 14.34], [-3.35, 2.5, 15.38], [-2.88, 0.0, 15.38], [-0.96, 1.66, 15.38], [-5.75, -1.66, 15.38], [-7.68, 0.0, 15.38], [-5.75, 1.66, 15.38], [-4.8, 2.77, 16.42], [-7.19, -1.38, 16.42], [-8.63, -1.11, 17.46], [-6.71, -2.77, 17.46], [-1.44, -0.27, 17.46], [-3.84, -1.11, 17.46], [-4.31, 1.38, 17.46], [-6.24, -0.27, 17.46], [-2.4, 4.15, 18.5], [-4.8, 0.0, 18.5], [-0.96, 1.11, 19.54], [-2.88, 2.77, 19.54], [-8.15, 0.27, 19.54], [-5.75, 1.11, 19.54], [-5.28, -1.38, 19.54], [-3.35, 0.27, 19.54], [-2.39, 1.39, 20.6], [-4.8, -2.77, 20.57], [-6.25, -2.54, 21.62], [-6.7, -0.01, 21.59], [-8.61, -1.67, 21.69], [-3.85, 1.65, 21.64], [-1.93, -0.0, 21.65], [-3.85, -1.63, 21.58], [-7.09, -1.36, 22.68], [-4.85, 2.74, 22.67], [-8.07, -0.26, 23.78], [-7.65, -2.72, 23.8], [-5.64, -1.11, 23.6], [-3.32, -0.34, 23.77], [-5.37, 1.37, 23.68], [-3.34, 3.01, 23.68], [-9.58, -0.04, 24.59], [-4.69, 0.17, 24.83], [-5.62, -0.56, 25.97], [-9.59, -0.03, 26.19], [-3.7, 1.26, 25.62], [-7.3, -1.72, 39.29], [-1.31, 1.74, 39.28], [-7.33, -1.74, 35.76], [-8.53, -1.04, 35.76], [-7.41, -1.77, 32.4], [-1.41, 1.69, 32.4], [-7.41, -1.81, 29.04], [-8.61, -1.12, 29.04], [-1.31, 0.36, 39.29], [-2.51, -0.34, 39.28], [-1.33, 0.34, 35.76], [-2.53, 1.03, 35.76], [-1.41, 0.3, 32.4], [-2.61, -0.39, 32.39], [-1.42, 0.27, 29.0], [-2.62, 0.96, 28.99], [-8.5, 0.36, 39.29], [-2.51, 3.82, 39.28], [-8.53, 0.34, 35.76], [-7.33, -3.12, 35.76], [-8.61, 0.3, 32.41], [-2.61, 3.76, 32.4], [-8.61, 0.26, 29.04], [-7.41, -3.2, 29.04], [-2.51, 2.43, 39.29], [-3.71, 1.74, 39.28], [-2.53, 2.42, 35.76], [-3.73, 3.11, 35.76], [-2.61, 2.38, 32.39], [-3.81, 1.69, 32.39], [-2.61, 2.34, 29.0], [-3.81, 3.03, 28.98], [-3.71, 0.36, 39.29], [-4.91, -0.34, 39.28], [-3.73, 0.34, 35.76], [-4.93, 1.03, 35.76], [-3.81, 0.3, 32.39], [-5.01, -0.39, 32.39], [-3.82, 0.27, 28.96], [-5.02, 0.96, 28.97], [-4.91, -1.72, 39.29], [-6.11, -2.41, 39.28], [-4.93, -1.74, 35.76], [-6.13, -1.04, 35.76], [-5.01, -1.78, 32.4], [-6.21, -2.47, 32.4], [-5.01, -1.81, 29.0], [-6.21, -1.12, 29.02], [-4.91, 2.43, 39.29], [-6.11, 1.74, 39.28], [-4.93, 2.42, 35.76], [-3.73, -1.04, 35.76], [-5.01, 2.38, 32.38], [-6.2, 1.68, 32.39], [-5.01, 2.35, 28.96], [-3.82, -1.12, 28.97], [-6.1, 0.36, 39.29], [-7.3, -0.34, 39.28], [-6.13, 0.34, 35.76], [-7.33, 1.03, 35.76], [-6.2, 0.3, 32.4], [-7.41, -0.39, 32.41], [-6.21, 0.26, 29.0], [-7.41, 0.96, 29.02]], "largest_force_eV_per_A": 0.147}, "notes_on_the_results": {"warnings": ["AlF₃'s bare levels, and so the dipole, are those of its partly filled plane, and may be far from a real surface's. So may the line-up, where the crystals hardly bond.", "C has few states at its Fermi level, which its faces, strain or doping can therefore move, and it's calculated without spin–orbit coupling. On this k-mesh its slab shows a gap of 0.44 eV, within which that level is unsure, and the standard errors allow half of it.", "The joined cell has rearranged, moving an atom of F in AlF₃ by 1.6 Å, and another search could end elsewhere.", "Alone, the slab of AlF₃ has rearranged, moving an atom of F by 1.5 Å, much as in the joined cell. Its bare levels are that slab's, and the work is measured against it."]}, "run_times": ["structure search with the learned potential PET-MAD and D3 (136 atoms): 773 s on 16 vCPUs (AMD EPYC).", "r²SCAN+rVV10 potentials and edges of a bulk crystal in our DFT code (8 atoms): 9 s on 16 vCPUs (AMD EPYC).", "HSE06 band edges of a bulk crystal in our DFT code (8 atoms): 10 s on 16 vCPUs (Intel Xeon).", "r²SCAN+rVV10 relaxation of a slab in our DFT code, 5 runs (64 to 136 atoms): 41 to 289 s each on 16 vCPUs (AMD EPYC).", "r²SCAN+rVV10 single point of a slab in our DFT code, 2 runs (136 atoms): 385 to 441 s each on 60 vCPUs (AMD EPYC, Intel Xeon).", "r²SCAN+rVV10 single point of a slab in our DFT code, 3 runs (64 to 72 atoms): 60 to 134 s each on 16 vCPUs (AMD EPYC)."]}